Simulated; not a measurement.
{"property": "ideal tensile strength", "host": "ZrS2", "host_structure": "1T", "load": "tension along [2 -1 -1 0]", "series": ["Ideal strengths of 1T-ZrS2", "The ideal strength of 1T crystals in tension along [2 -1 -1 0]"], "definition": "The crystal is stretched along [2 -1 -1 0], which is z, with its atoms and the other five stresses relaxed. The x axis is along [0 1 -1 0]. The ideal strength is the first peak of the true stress against the engineering strain, along a path that keeps the cell's periodicity and the symmetry that the load leaves. It is an upper bound for a crystal with no defects, and real ones usually fail far below it.", "method": "r²SCAN+rVV10, rev-vdW-DF2 and optB88-vdW each relaxed the crystal and followed its own path, in VASP 6.6.1 (a patched build), in a cell of 3 atoms with 1,944 k-points and Gaussian smearing of 0.1 eV. All values are from plane waves to 600 eV and the PAW datasets Zr_sv_GW and S_h. Stresses were corrected for the basis's Pulay stress. An optimiser of ours relaxed whatever the load's symmetry leaves free, until what was left should change the stress by about 1% or 0.02 GPa, though a point, even the peak, can be some 6% high where the crystal is about to give way. The highest point was then nudged, within that symmetry, and relaxed again more tightly. A fall of under 2% or 0.03 GPa isn't counted as a peak. The peak is the highest calculated point, so its strain can be off by half a step, and its stress can be about 2% low. HSE06 is a single point at r²SCAN+rVV10's peak, on 144 k-points. Its stress is the slope of its energy along that path, with r²SCAN+rVV10's change to the finer mesh added, so it only estimates its own peak. It has no dispersion. The runs had no spin, and at the highest stress a start from parallel moments found no lower state. r²SCAN+rVV10's path was tested near its highest stress, and further back if it was unstable there. The test took the phonons by finite displacements (Phonopy), at the 12 wavevectors of a supercell of 36 atoms with 24 k-points, and long waves in every direction from the elastic constants under that stress. It misses instabilities at other wavevectors, and any that has healed by that strain. Wavevectors are in the conventional cell's reciprocal vectors. A long wave's stiffness isn't given where a phonon at Γ is imaginary. Gaps are those on the k-mesh. There is no spin–orbit coupling, zero-point motion or temperature.", "known_errors": "On the cases calculated so far, the main method missed its check against published measurements, most of them taken from abstracts or at second hand: the limit in tension should be at least the strength of the best whiskers, nanowires and sheets, and was 2.4 times that at the median of 31 axes. But it was over 10% below in 5, mostly fcc metals along [1 1 0], whose measurements are themselves doubtful. Over all, the order was right in 84% of the pairs whose measurements differ by over 30%. In a sample of cases, a finer k-mesh with less smearing moved most peaks by under 1%, but several metals' by up to 7%. Where a curve pauses, the mesh can also decide whether that pause counts as the first peak, and so change the value severalfold. Single points in a second code, our DFT code, on the same structures gave most peak stresses within 2%, and all over 1 GPa within 6%. Where PBEsol's peak was estimated in the same way as HSE06's, as a test, it missed that functional's own by 1% at the median, but by over 10% in a few cases. ", "peak_stress_GPa": {"r2SCAN+rVV10": 16.8, "rev-vdW-DF2": 15.3, "optB88-vdW": 15.5, "HSE06": 19.9}, "agreement": "The methods span 4.6 GPa, or 27% of their mean size.", "strain_at_the_peak_percent": {"r2SCAN+rVV10": 22.5, "rev-vdW-DF2": 21.2, "optB88-vdW": 22.5}, "how_the_path_ends": {"r2SCAN+rVV10, rev-vdW-DF2 and optB88-vdW": "The stress passes through a smooth peak."}, "earlier_instability": "In r²SCAN+rVV10 the path becomes unstable at about 12.7% strain and 12.3 GPa, which is 73% of its highest stress, by a soft phonon at q = (0.5, 0, 0.5). Beyond that the crystal would leave this path. It may fail there, or turn into a less symmetric form that carries more, which wasn't followed.", "peak_stress_over_modulus_under_this_load_r2SCAN+rVV10": 0.125, "unstrained_crystal": {"space_group": "P-3m1 (164)", "conventional_cell_to_which_the_indices_refer": {"r2SCAN+rVV10": {"a_ang": 3.676, "c_ang": 5.857, "gamma": 120.0}, "rev-vdW-DF2": {"a_ang": 3.656, "c_ang": 5.821, "gamma": 120.0}, "optB88-vdW": {"a_ang": 3.678, "c_ang": 5.863, "gamma": 120.0}}, "modulus_under_this_load_from_the_elastic_constants_r2SCAN+rVV10_GPa": 134, "the_same_from_a_parabola_through_the_path's_first_three_points_r2SCAN+rVV10_GPa": 133, "structure_r2SCAN+rVV10": {"cell_ang": [[0.0, 0.0, 3.676], [3.183, 0.0, -1.838], [0.0, 5.857, 0.0]], "atoms_ang": ["Zr 0.000 0.000 0.000", "S 2.122 1.442 0.000", "S 1.061 4.415 1.838"]}}, "path_r2SCAN+rVV10": {"columns": ["strain_percent", "stress_GPa", "energy_meV_per_atom", "volume_change_percent", "strain_along_x_percent", "strain_along_y_percent", "the_Zr–S_bond_that_stretches_most_ang", "space_between_layers_ang", "gap_eV"], "rows": ["0.0 | 0.0 | 0.0 | 0.0 | 0.0 | 0.0 | 2.566 | 2.973 | 1.17", "1.0 | 1.3 | 0.9 | 0.6 | -0.2 | -0.2 | 2.572 | 2.976 | 1.17", "2.5 | 3.14 | 5.7 | 1.5 | -0.5 | -0.5 | 2.582 | 2.979 | 1.18", "5.0 | 5.87 | 21.6 | 2.9 | -1.0 | -1.0 | 2.599 | 2.983 | 1.18", "7.5 | 8.28 | 46.2 | 4.2 | -1.5 | -1.6 | 2.618 | 2.981 | 1.16", "10.0 | 10.4 | 78.2 | 5.2 | -2.2 | -2.2 | 2.637 | 2.971 | 1.07", "12.5 | 12.2 | 116.3 | 5.9 | -2.8 | -3.0 | 2.658 | 2.948 | 0.91", "15.0 | 13.8 | 159.4 | 6.3 | -3.5 | -4.0 | 2.681 | 2.912 | 0.75", "17.5 | 15.1 | 206.4 | 6.4 | -4.2 | -5.1 | 2.704 | 2.86 | 0.6", "20.0 | 16.2 | 256.1 | 5.9 | -4.9 | -6.6 | 2.728 | 2.782 | 0.45", "22.5 | 16.8 | 306.9 | 3.3 | -5.5 | -9.7 | 2.75 | 2.608 | 0.25", "23.8 | 16.7 | 331.7 | 1.2 | -5.6 | -12.2 | 2.759 | 2.482 | 0.14"]}, "tests_of_stability_r2SCAN+rVV10": {"columns": ["strain_percent", "lowest_phonon", "stiffness_of_the_softest_long_wave_GPa"], "rows": ["12.5 | 0.40 THz at q = (0.5, 0, 0.5) | 5.3", "15.0 | 1.93i THz at Γ | –", "17.5 | 3.07i THz at Γ | –", "20.0 | 3.83i THz at Γ | –"]}, "path_rev-vdW-DF2_strain_percent_and_stress_GPa": "0.0 -0.01; 1.0 1.24; 2.5 2.96; 5.0 5.55; 7.5 7.81; 10.0 9.77; 12.5 11.5; 15.0 13.0; 17.5 14.2; 20.0 15.2; 21.2 15.3; 22.5 15.2", "path_optB88-vdW_strain_percent_and_stress_GPa": "0.0 0.0; 1.0 1.22; 2.5 2.93; 5.0 5.47; 7.5 7.74; 10.0 9.66; 12.5 11.4; 15.0 12.9; 17.5 14.1; 20.0 15.1; 22.5 15.5; 23.1 15.4; 23.8 14.3", "at_the_highest_stress_r2SCAN+rVV10": {"space_group": "C2/m (12)", "stresses_xx_yy_zz_yz_xz_xy_GPa_tension_positive": [0.0, -0.03, 16.8, 0.0, 0.0, 0.0], "bonds_in_the_cell_with_their_lengths_unstrained_and_here_ang": ["4 Zr–S: 2.57 to 2.75", "2 Zr–S: 2.57 to 2.49"], "structure": {"cell_ang": [[0.0, 0.0, 4.503], [3.008, 0.313, -2.251], [0.577, 5.289, 0.0]], "atoms_ang": ["Zr 0.000 0.000 0.000", "S 1.977 1.509 0.000", "S 1.608 4.093 2.251"]}}, "gaps_there_on_HSE06's_mesh_eV": {"HSE06": 0.68, "r2SCAN+rVV10": 0.25}, "run_times": ["r²SCAN+rVV10 relaxation of the crystal, in VASP (3 atoms): 359 s on 16 vCPUs (AMD EPYC).", "r²SCAN+rVV10 relaxations along the path, in VASP, 3 runs (3 atoms): 556 to 1,283 s each on 16 vCPUs (AMD EPYC).", "r²SCAN+rVV10 single point at the peak, and a trial of moments, in VASP (3 atoms): 458 s on 16 vCPUs (AMD EPYC).", "HSE06 single point at the peak, in VASP (3 atoms): 409 s on 32 vCPUs (AMD EPYC).", "r²SCAN+rVV10 single point at the peak, in VASP (3 atoms): 38 s on 16 vCPUs (AMD EPYC).", "r²SCAN+rVV10 phonons and stiffness of the unstrained crystal, in VASP (24 atoms): 1,166 s on 32 vCPUs (AMD EPYC).", "r²SCAN+rVV10 phonons and stiffness of the strained crystal, in VASP, 4 runs (36 atoms): 2,577 to 4,832 s each on 32 vCPUs (AMD EPYC).", "rev-vdW-DF2 relaxation of the crystal, in VASP (3 atoms): 169 s on 16 vCPUs (AMD EPYC).", "rev-vdW-DF2 relaxations along the path, in VASP (3 atoms): 1,360 s on 16 vCPUs (AMD EPYC).", "optB88-vdW relaxation of the crystal, in VASP (3 atoms): 114 s on 16 vCPUs (AMD EPYC).", "optB88-vdW relaxations along the path, in VASP, 2 runs (3 atoms): 695 to 1,288 s each on 16 vCPUs (AMD EPYC)."]}